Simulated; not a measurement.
{"material": "I4₁/a BaMoO₄(101) on Pna2₁ MgSiN₂(010)", "family": "junctions of semiconductors and insulators", "design": {"substrate": "MgSiN2", "film": "BaMoO4", "fit": 1}, "method": "One abrupt interface between two stoichiometric slabs in vacuum, at 0 K, with the film strained to the substrate. Indices are on the axes of each space group's standard setting. Each crystal was relaxed beforehand in r²SCAN+rVV10 in VASP. The learned potential PET-MAD ranked its faces and endings, and with D3 chose the arrangement, and but for magnetic metals and some other magnets set the film's thinning and inner displacements and each slab's far face, which DFT holds as they are. r²SCAN+rVV10 in our DFT code (PAW, 480 eV, dipole correction) relaxed up to 6 Å on each side of the interface, and the same atoms of each slab alone, for up to three pairs of endings. The values are those of the pair with the highest work of separation less the cost of its two cuts, which is the potential's less what the bare slabs gain in DFT. Band edges are those of the unstrained bulk crystals in HSE06, plus any spin–orbit shift from r²SCAN in VASP, lined up by the atoms' potentials in each slab's middle, and followed to the interface along any field there.", "check_against_measurements": {"summary": "The valence offsets were compared with published measurements on 103 pairs, whatever face was measured, and the conduction offsets on 40, many of them derived from measured gaps. They were 0.91 and 0.93 eV off (root mean square). Half of the valence offsets were within 0.38 eV, but 19 missed by over 1 eV, and the worst by 3.9 eV. Sorted afterwards, those with a face that is said to be made neutral by a partly filled plane, or with a warning of a field, did no better than predicting no change, and those with a gap of over 6 eV were about 1.2 eV off. The work and the dipole are unchecked. About a fifth of the library was added after this comparison: most of its magnets, ordered alloys and semimetals, every crystal of over 24 atoms, and those with Pr, Nd or a noble gas.", "properties": {"valence offset": {"bar": "missed, with a mean error in a change of 0.92 eV, against a bar of 0.35 and 1.76 for predicting no change", "least_change_taken_as_resolved": "0.95 eV"}, "conduction offset": {"bar": "missed, with a mean error in a change of 0.70 eV, against a bar of 0.35 and 1.42 for predicting no change", "least_change_taken_as_resolved": "0.95 eV"}}}, "known_limit": "Our DFT code often warns that a k-mesh, which is shifted off Γ, lacks the crystal's symmetry. For 107 bulk crystals with that warning, the HSE06 gaps were within 0.1 eV of VASP's. Its effect on the slabs is untested.", "warnings": ["Nothing tests how far the two crystals would react in time, or whether this interface could be grown. Other faces, endings or oxygen contents can give very different values."], "substrate": {"formula": "MgSiN2", "space_group": "Pna2_1", "lattice_lengths_A": [5.261, 6.445, 4.974], "face": "(010)", "cells_in_the_ending": 1, "outer_planes_before_relaxing": "MgSiN, N at 0.4 Å, MgSiN at 1.7 Å, N at 2.0 Å", "on_the_relaxed_bare_face": "each element's outermost atom lies at a depth of 0.0 Å for N, 0.2 Å for Mg and 0.5 Å for Si", "hse06_gap_eV": 5.59, "r2scan_rvv10_gap_without_spin_orbit_coupling_eV": 4.77, "spin_orbit_coupling_included": false, "bare_ionisation_energy_eV": 6.52, "bare_electron_affinity_eV": 0.94}, "film": {"formula": "BaMoO4", "space_group": "I4_1/a", "lattice_lengths_A": [5.588, 5.588, 12.626], "face": "(101)", "cells_in_the_ending": 1, "outer_planes_before_relaxing": "BaO, O at 0.5 Å, O at 1.0 Å, MoO at 1.4 Å", "on_the_relaxed_bare_face": "each element's outermost atom lies at a depth of 0.0 Å for O, 0.1 Å for Ba and 1.1 Å for Mo", "note": "The lattice lengths are the unstrained crystal's, and the bare levels the strained film's.", "hse06_gap_eV": 5.52, "r2scan_rvv10_gap_without_spin_orbit_coupling_eV": 4.45, "spin_orbit_coupling_included": true, "bare_ionisation_energy_eV": 6.68, "bare_electron_affinity_eV": 1.16}, "fit": "2 cells of BaMoO₄(101) on 3 of MgSiN₂(010), with [1-1-1] along [101], in 78.5 Å² and 240 atoms; the film is strained by +4.7% and −2.9% in the plane and −0.8% along its normal", "values": {"valence_offset_eV": -2.83, "conduction_offset_eV": -2.9, "work_of_separation_J_per_m2": 0.83, "shortest_distance_across_A": 1.78, "interface_dipole_eV": -2.67, "alignment": "staggered (type II), with the lower conduction edge in BaMoO₄ and the higher valence edge in MgSiN₂"}, "standard_errors": {}, "definitions": {"valence_offset_eV": "The film's valence edge less the substrate's.", "conduction_offset_eV": "The film's conduction edge less the substrate's.", "work_of_separation_J_per_m2": "The energy to part the interface into two relaxed slabs, with the film still strained.", "shortest_distance_across_A": "The shortest distance between an atom of the substrate and one of the film.", "interface_dipole_eV": "How far joining raises the film's levels against the substrate's, from where a common vacuum level puts them."}, "search": ["the learned potential PET-MAD, with D3's dispersion, relaxed 32 placings of 2 pairs of endings, and has a work of separation of 0.90 J/m² for this one", "MgSiN₂ ends, before relaxing and in one cell of its face, in MgSiN, N at 0.4 Å, MgSiN at 1.7 Å, N at 2.0 Å", "BaMoO₄ ends, before relaxing and in one cell of its face, in BaO, O at 0.5 Å, O at 1.0 Å, MoO at 1.4 Å"], "other_endings": ["in the same DFT with MgSiN₂ ending in another arrangement of the same planes, which ranks 0.27 J/m² behind: valence offset −1.56 eV, conduction offset −1.62 eV, dipole −1.38 eV and work of separation 0.74 J/m², with a bare ionisation energy of 6.50 eV for MgSiN₂ and O–Mg nearest across (its joined cell's furthest atom, of O, moved 0.74 Å)"], "bonding": "shortest distance across 1.78 Å (O–Si, the film's atom first); contacts within 1.17 times their covalent radii and 0.7 Å of both atoms' shortest: O–Si 2.5 per nm² at 1.78–1.81 Å, O–Mg 2.5 per nm² at 2.30–2.34 Å, Ba–N 2.5 per nm² at 2.59–2.65 Å, Ba–Mg 1.3 per nm² at 3.10 Å, Ba–Si 1.3 per nm² at 3.14 Å", "structure": {"cell_A": [[4.974, 5.261, 0.0], [-9.948, 5.261, 0.0], [0.0, 0.0, 51.84]], "symbols": "N Si Mg N N Mg Si N N Si Mg N N Mg Si N N Si Mg N N Mg Si N N Si Mg N N Mg Si N N Si Mg N N Mg Si N N Si Mg N N Mg Si N N Si Mg N N Mg Si N N Si Mg N N Mg Si N N Si Mg N N Mg Si N N Si Mg N N Mg Si N N Si Mg N N Mg Si N N Si Mg N N Mg Si N N Si Mg N N Mg Si N N Si Mg N N Mg Si N N Si Mg N N Mg Si N N Si Mg N N Mg Si N N Si Mg N N Mg Si N N Si Mg N N Mg Si N Ba O O O Mo O O Mo O O O Ba Ba O O O Mo O O Mo O O O Ba Ba O O O Mo O O Mo O O O Ba Ba O O O Mo O O Mo O O O Ba Ba O O O Mo O O Mo O O O Ba Ba O O O Mo O O Mo O O O Ba Ba O O O Mo O O Mo O O O Ba Ba O O O Mo O O Mo O O O Ba", "substrate_atoms": 144, "positions_from_the_learned_potential_A": [[-2.08, 7.36, 6.65], [-2.63, 5.91, 7.14], [-0.06, 7.43, 6.81], [-4.25, 5.53, 7.05], [-6.75, 4.99, 8.27], [-2.5, 8.38, 8.38], [-5.02, 4.89, 8.45], [-4.6, 8.46, 8.63], [-4.59, 5.84, 9.87], [-0.07, 7.53, 10.04], [-2.48, 5.71, 10.11], [-1.79, 7.65, 10.24], [-4.28, 8.15, 11.47], [-4.98, 4.82, 11.65], [-2.55, 8.26, 11.67], [-7.08, 4.69, 11.86], [-2.1, 7.32, 13.08], [-2.55, 5.63, 13.27], [-0.0, 7.45, 13.29], [-4.28, 5.52, 13.46], [-6.77, 5.0, 14.7], [-2.49, 8.33, 14.87], [-5.04, 4.89, 14.89], [-4.59, 8.46, 15.08], [-4.59, 5.83, 16.3], [-0.06, 7.52, 16.49], [-2.49, 5.7, 16.51], [-1.79, 7.63, 16.69], [-4.28, 8.15, 17.92], [-4.98, 4.82, 18.1], [-2.55, 8.26, 18.11], [-7.08, 4.69, 18.3], [-2.1, 7.32, 19.52], [-2.55, 5.63, 19.73], [0.01, 7.43, 19.74], [-4.28, 5.52, 19.9], [-6.76, 5.02, 21.14], [-2.47, 8.33, 21.26], [-5.03, 4.88, 21.34], [-4.6, 8.46, 21.49], [-4.58, 5.8, 22.74], [-0.0, 7.56, 22.95], [-2.47, 5.69, 23.01], [-1.75, 7.61, 23.09], [-4.22, 8.12, 24.25], [-5.05, 4.89, 24.77], [-2.64, 8.62, 24.08], [-7.1, 4.77, 24.67], [-7.05, 7.36, 6.65], [-7.6, 5.91, 7.14], [-5.03, 7.43, 6.81], [-9.23, 5.53, 7.05], [3.2, 4.99, 8.27], [2.48, 3.12, 8.38], [-5.02, 10.15, 8.45], [0.38, 3.2, 8.63], [0.38, 0.57, 9.87], [-5.04, 7.53, 10.04], [-7.46, 5.71, 10.11], [-6.77, 7.65, 10.24], [0.7, 2.89, 11.47], [-4.98, 10.08, 11.65], [2.42, 3.0, 11.67], [2.87, 4.69, 11.86], [-7.08, 7.32, 13.08], [-7.53, 5.63, 13.27], [-4.98, 7.45, 13.29], [-9.25, 5.52, 13.46], [3.18, 5.0, 14.7], [2.48, 3.07, 14.87], [-5.04, 10.15, 14.89], [0.38, 3.2, 15.08], [0.38, 0.57, 16.3], [-5.04, 7.52, 16.49], [-7.46, 5.7, 16.51], [-6.77, 7.63, 16.69], [0.69, 2.89, 17.92], [-4.98, 10.08, 18.1], [2.42, 3.0, 18.11], [2.87, 4.69, 18.3], [-7.08, 7.32, 19.52], [-7.52, 5.64, 19.72], [-4.98, 7.44, 19.73], [-9.25, 5.52, 19.89], [3.18, 5.02, 21.13], [2.49, 3.1, 21.33], [-5.04, 10.15, 21.31], [0.38, 3.21, 21.55], [0.37, 0.57, 22.72], [-5.02, 7.46, 22.88], [-7.48, 5.79, 22.96], [-6.72, 7.64, 23.14], [0.73, 2.8, 24.39], [-5.22, 9.85, 24.27], [2.4, 3.15, 24.46], [2.77, 4.76, 24.64], [-2.08, 2.1, 6.65], [2.35, 5.91, 7.14], [-0.06, 2.17, 6.81], [0.72, 5.53, 7.05], [-1.77, 4.99, 8.27], [-2.5, 3.12, 8.38], [-0.04, 4.89, 8.45], [-4.6, 3.2, 8.63], [0.38, 5.84, 9.87], [-0.07, 2.27, 10.04], [2.49, 5.71, 10.11], [-1.79, 2.39, 10.24], [-4.28, 2.89, 11.47], [-0.0, 4.82, 11.65], [-2.55, 3.0, 11.67], [-2.1, 4.69, 11.86], [-2.1, 2.06, 13.08], [2.42, 5.63, 13.27], [-0.0, 2.19, 13.29], [0.69, 5.52, 13.46], [-1.79, 5.0, 14.7], [-2.49, 3.07, 14.87], [-0.06, 4.89, 14.89], [-4.59, 3.2, 15.08], [0.38, 5.83, 16.3], [-0.06, 2.26, 16.49], [2.48, 5.7, 16.51], [-1.79, 2.37, 16.69], [-4.28, 2.89, 17.92], [-0.0, 4.82, 18.1], [-2.55, 3.0, 18.11], [-2.1, 4.69, 18.3], [-2.1, 2.06, 19.52], [2.42, 5.63, 19.72], [-0.0, 2.2, 19.76], [0.7, 5.5, 19.91], [-1.78, 5.01, 21.14], [-2.48, 3.08, 21.34], [-0.06, 4.91, 21.37], [-4.59, 3.2, 21.48], [0.39, 5.86, 22.76], [-0.07, 2.26, 22.97], [2.44, 5.77, 22.97], [-1.77, 2.37, 23.18], [-4.24, 3.02, 24.31], [0.19, 4.8, 24.71], [-2.54, 3.21, 24.5], [-1.96, 4.77, 24.73], [-4.98, 8.6, 45.05], [-2.42, 7.83, 45.19], [-7.1, 7.19, 44.93], [-4.69, 4.91, 44.34], [1.29, 1.88, 44.13], [-9.05, 5.42, 43.84], [-4.18, 7.3, 42.94], [-4.69, 5.59, 42.73], [-1.13, 7.98, 42.55], [-6.29, 5.68, 41.98], [3.87, 4.61, 41.73], [-3.36, 9.34, 41.46], [-6.98, 7.76, 40.23], [-4.25, 7.16, 40.02], [-9.05, 6.17, 39.74], [-6.81, 3.91, 39.26], [-3.18, 6.24, 38.96], [3.75, 4.56, 38.7], [-6.19, 6.38, 37.94], [-6.73, 4.71, 37.68], [-3.09, 7.03, 37.37], [-8.31, 4.77, 36.9], [-5.65, 3.78, 36.62], [-5.41, 8.44, 36.41], [0.93, 1.64, 35.16], [-6.29, 6.3, 34.95], [-3.63, 5.3, 34.67], [-3.87, 8.31, 34.2], [-5.21, 5.37, 33.89], [-5.74, 3.7, 33.63], [-8.23, 5.52, 32.88], [-3.79, 9.1, 32.61], [-5.13, 6.17, 32.31], [-5.38, 9.17, 31.83], [-2.71, 8.18, 31.55], [-7.45, 7.58, 31.34], [-3.59, 6.04, 30.16], [-8.49, 5.43, 29.89], [-5.71, 4.46, 29.84], [-5.86, 7.39, 28.85], [-7.26, 4.49, 28.98], [-2.79, 8.08, 28.63], [-4.98, 9.13, 26.88], [-5.68, 7.53, 27.1], [-7.13, 5.37, 27.49], [-7.16, 7.67, 26.01], [-4.61, 6.25, 26.48], [0.46, 1.27, 26.58], [-2.49, 3.34, 45.05], [0.07, 2.57, 45.19], [0.36, 7.19, 44.93], [2.77, 4.91, 44.34], [-1.2, 7.14, 44.13], [-1.59, 5.42, 43.84], [-1.7, 2.03, 42.94], [2.77, 5.59, 42.73], [1.36, 2.72, 42.55], [1.17, 5.68, 41.98], [-3.59, 4.61, 41.73], [-0.87, 4.08, 41.46], [-4.49, 2.5, 40.23], [-1.77, 1.9, 40.02], [-1.59, 6.17, 39.74], [0.65, 3.91, 39.26], [-0.69, 0.98, 38.96], [-3.71, 4.56, 38.7], [1.27, 6.38, 37.94], [0.73, 4.71, 37.68], [-0.61, 1.77, 37.37], [-0.85, 4.77, 36.9], [1.81, 3.78, 36.62], [-2.92, 3.18, 36.41], [-1.55, 6.9, 35.16], [1.17, 6.3, 34.95], [3.84, 5.3, 34.67], [-1.38, 3.05, 34.2], [2.25, 5.37, 33.89], [1.72, 3.7, 33.63], [-0.77, 5.52, 32.88], [-1.3, 3.84, 32.61], [2.33, 6.17, 32.31], [-2.89, 3.91, 31.83], [-0.22, 2.92, 31.55], [0.01, 7.58, 31.34], [-1.13, 0.74, 30.21], [-0.69, 5.56, 29.65], [1.89, 4.31, 29.33], [-3.19, 1.94, 28.97], [0.28, 4.48, 28.63], [-0.35, 2.81, 28.54], [-2.66, 4.6, 28.05], [-3.21, 3.01, 27.56], [0.3, 5.09, 26.95], [-4.88, 3.2, 27.15], [-2.25, 2.41, 26.09], [-1.89, 6.71, 26.51]], "relaxed_positions_A": [[-2.08, 7.36, 6.65], [-2.63, 5.91, 7.14], [-0.06, 7.43, 6.81], [-4.25, 5.53, 7.05], [-6.75, 4.99, 8.27], [-2.5, 8.38, 8.38], [-5.02, 4.89, 8.45], [-4.6, 8.46, 8.63], [-4.59, 5.84, 9.87], [-0.07, 7.53, 10.04], [-2.48, 5.71, 10.11], [-1.79, 7.65, 10.24], [-4.28, 8.15, 11.47], [-4.98, 4.82, 11.65], [-2.55, 8.26, 11.67], [-7.08, 4.69, 11.86], [-2.1, 7.32, 13.08], [-2.55, 5.63, 13.27], [-0.0, 7.45, 13.29], [-4.28, 5.52, 13.46], [-6.77, 5.0, 14.7], [-2.49, 8.33, 14.87], [-5.04, 4.89, 14.89], [-4.59, 8.46, 15.08], [-4.59, 5.83, 16.3], [-0.06, 7.52, 16.49], [-2.49, 5.7, 16.51], [-1.79, 7.63, 16.69], [-4.28, 8.15, 17.92], [-4.98, 4.82, 18.1], [-2.55, 8.26, 18.11], [-7.08, 4.69, 18.3], [-2.1, 7.32, 19.52], [-2.55, 5.63, 19.73], [0.01, 7.44, 19.73], [-4.28, 5.52, 19.92], [-6.77, 5.02, 21.15], [-2.46, 8.33, 21.27], [-5.03, 4.88, 21.35], [-4.59, 8.46, 21.51], [-4.58, 5.8, 22.77], [-0.02, 7.56, 22.97], [-2.46, 5.68, 23.02], [-1.77, 7.61, 23.13], [-4.25, 8.13, 24.29], [-5.04, 4.89, 24.76], [-2.68, 8.64, 24.1], [-7.12, 4.79, 24.7], [-7.05, 7.36, 6.65], [-7.6, 5.91, 7.14], [-5.03, 7.43, 6.81], [-9.23, 5.53, 7.05], [3.2, 4.99, 8.27], [2.48, 3.12, 8.38], [-5.02, 10.15, 8.45], [0.38, 3.2, 8.63], [0.38, 0.57, 9.87], [-5.04, 7.53, 10.04], [-7.46, 5.71, 10.11], [-6.77, 7.65, 10.24], [0.7, 2.89, 11.47], [-4.98, 10.08, 11.65], [2.42, 3.0, 11.67], [2.87, 4.69, 11.86], [-7.08, 7.32, 13.08], [-7.53, 5.63, 13.27], [-4.98, 7.45, 13.29], [-9.25, 5.52, 13.46], [3.18, 5.0, 14.7], [2.48, 3.07, 14.87], [-5.04, 10.15, 14.89], [0.38, 3.2, 15.08], [0.38, 0.57, 16.3], [-5.04, 7.52, 16.49], [-7.46, 5.7, 16.51], [-6.77, 7.63, 16.69], [0.69, 2.89, 17.92], [-4.98, 10.08, 18.1], [2.42, 3.0, 18.11], [2.87, 4.69, 18.3], [-7.08, 7.32, 19.52], [-7.52, 5.63, 19.72], [-4.98, 7.44, 19.72], [-9.25, 5.53, 19.9], [3.18, 5.02, 21.14], [2.49, 3.1, 21.33], [-5.04, 10.15, 21.31], [0.38, 3.21, 21.57], [0.37, 0.57, 22.73], [-5.01, 7.45, 22.9], [-7.48, 5.8, 22.96], [-6.72, 7.65, 23.16], [0.72, 2.78, 24.42], [-5.28, 9.85, 24.23], [2.39, 3.14, 24.48], [2.73, 4.76, 24.66], [-2.08, 2.1, 6.65], [2.35, 5.91, 7.14], [-0.06, 2.17, 6.81], [0.72, 5.53, 7.05], [-1.77, 4.99, 8.27], [-2.5, 3.12, 8.38], [-0.04, 4.89, 8.45], [-4.6, 3.2, 8.63], [0.38, 5.84, 9.87], [-0.07, 2.27, 10.04], [2.49, 5.71, 10.11], [-1.79, 2.39, 10.24], [-4.28, 2.89, 11.47], [-0.0, 4.82, 11.65], [-2.55, 3.0, 11.67], [-2.1, 4.69, 11.86], [-2.1, 2.06, 13.08], [2.42, 5.63, 13.27], [-0.0, 2.19, 13.29], [0.69, 5.52, 13.46], [-1.79, 5.0, 14.7], [-2.49, 3.07, 14.87], [-0.06, 4.89, 14.89], [-4.59, 3.2, 15.08], [0.38, 5.83, 16.3], [-0.06, 2.26, 16.49], [2.48, 5.7, 16.51], [-1.79, 2.37, 16.69], [-4.28, 2.89, 17.92], [-0.0, 4.82, 18.1], [-2.55, 3.0, 18.11], [-2.1, 4.69, 18.3], [-2.1, 2.06, 19.52], [2.42, 5.63, 19.72], [-0.0, 2.2, 19.75], [0.69, 5.51, 19.92], [-1.8, 5.01, 21.15], [-2.48, 3.08, 21.34], [-0.07, 4.91, 21.37], [-4.6, 3.19, 21.51], [0.36, 5.86, 22.78], [-0.07, 2.25, 22.98], [2.41, 5.77, 22.96], [-1.78, 2.37, 23.2], [-4.26, 3.0, 24.34], [0.2, 4.78, 24.7], [-2.56, 3.19, 24.51], [-1.98, 4.75, 24.77], [-4.95, 8.55, 45.01], [-2.39, 7.78, 45.14], [-7.07, 7.14, 44.88], [-4.66, 4.86, 44.29], [1.32, 1.84, 44.08], [-9.02, 5.37, 43.79], [-4.15, 7.25, 42.89], [-4.66, 5.55, 42.68], [-1.1, 7.93, 42.5], [-6.27, 5.63, 41.93], [3.9, 4.57, 41.68], [-3.33, 9.3, 41.41], [-6.95, 7.71, 40.18], [-4.23, 7.11, 39.97], [-9.02, 6.12, 39.69], [-6.78, 3.86, 39.22], [-3.15, 6.19, 38.91], [3.78, 4.51, 38.65], [-6.17, 6.34, 37.9], [-6.7, 4.66, 37.63], [-3.07, 6.99, 37.33], [-8.29, 4.73, 36.85], [-5.62, 3.73, 36.57], [-5.38, 8.39, 36.36], [0.96, 1.59, 35.11], [-6.26, 6.25, 34.9], [-3.6, 5.26, 34.62], [-3.84, 8.26, 34.15], [-5.18, 5.33, 33.84], [-5.72, 3.65, 33.58], [-8.2, 5.47, 32.83], [-3.76, 9.06, 32.57], [-5.1, 6.13, 32.26], [-5.35, 9.12, 31.79], [-2.68, 8.13, 31.51], [-7.42, 7.53, 31.29], [-3.57, 5.99, 30.07], [-8.47, 5.37, 29.89], [-5.68, 4.43, 29.86], [-5.9, 7.35, 28.89], [-7.22, 4.44, 28.98], [-2.73, 8.03, 28.63], [-4.95, 9.12, 27.0], [-5.66, 7.53, 27.14], [-7.08, 5.32, 27.5], [-7.13, 7.67, 26.04], [-4.58, 6.26, 26.54], [0.53, 1.21, 26.54], [-2.47, 3.29, 45.01], [0.1, 2.52, 45.14], [0.39, 7.14, 44.88], [2.8, 4.86, 44.29], [-1.17, 7.1, 44.08], [-1.56, 5.37, 43.79], [-1.67, 1.99, 42.89], [2.8, 5.55, 42.68], [1.39, 2.67, 42.5], [1.2, 5.63, 41.93], [-3.56, 4.57, 41.68], [-0.84, 4.04, 41.41], [-4.46, 2.45, 40.18], [-1.74, 1.85, 39.97], [-1.56, 6.12, 39.69], [0.68, 3.86, 39.22], [-0.66, 0.93, 38.91], [-3.68, 4.51, 38.65], [1.29, 6.34, 37.9], [0.76, 4.66, 37.63], [-0.58, 1.73, 37.33], [-0.82, 4.73, 36.85], [1.84, 3.73, 36.57], [-2.89, 3.13, 36.36], [-1.53, 6.85, 35.11], [1.2, 6.25, 34.9], [3.86, 5.26, 34.62], [-1.35, 3.0, 34.15], [2.28, 5.33, 33.84], [1.74, 3.65, 33.58], [-0.74, 5.47, 32.83], [-1.27, 3.8, 32.57], [2.36, 6.13, 32.26], [-2.86, 3.86, 31.79], [-0.2, 2.87, 31.51], [0.04, 7.53, 31.29], [-1.11, 0.66, 30.11], [-0.7, 5.48, 29.73], [1.87, 4.26, 29.36], [-3.16, 1.95, 29.02], [0.25, 4.44, 28.66], [-0.34, 2.75, 28.52], [-2.59, 4.58, 28.02], [-3.18, 2.98, 27.57], [0.31, 5.1, 27.02], [-4.85, 3.18, 27.2], [-2.25, 2.38, 26.11], [-1.87, 6.72, 26.45]], "largest_force_eV_per_A": 0.07}, "run_times": ["structure search with the learned potential PET-MAD and D3 (240 atoms): 787 s on 16 vCPUs (AMD EPYC).", "r²SCAN+rVV10 potentials and edges of a bulk crystal in our DFT code, 2 runs (12 to 16 atoms): 6 s each on 16 vCPUs (AMD EPYC).", "HSE06 band edges of a bulk crystal in our DFT code, 2 runs (12 to 16 atoms): 9 to 16 s each on 16 vCPUs (AMD EPYC).", "r²SCAN+rVV10 relaxation of a slab in our DFT code, 5 runs (96 to 240 atoms): 49 to 708 s each on 16 vCPUs (AMD EPYC).", "r²SCAN+rVV10 single point of a slab in our DFT code, 5 runs (96 to 240 atoms): 47 to 400 s each on 16 vCPUs (AMD EPYC, Intel Xeon)."]}